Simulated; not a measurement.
{"reaction": "Ru(acac)2(CO)2 + BH3 → RuH(acac)(CO)2 + BH2OC(CH3)(CHC(CH3)(O))", "what": "Exchange of ligands in the gas: acac on Ru changes places with H on the B of BH3.", "abbreviations": {"acac": "acetylacetonate, C5H7O2"}, "about": "One reaction of two uncharged molecules in the gas. The first is a precursor for atomic layer or chemical vapour deposition, a fragment of one or the product of its earlier exchanges, and the other a co-reactant, etchant, by-product or radical that it may meet. Such reactions run where doses overlap, and are only analogues of those on a surface. The reaction was listed by rule, so the same pair may react faster in another way, and its molecules may never have been made. Each is taken as a monomer, though some, such as BH3 and many of Al's, dimerise. Formulas show which atoms are joined, and no multiple bonds.", "method": {"program": "PySCF 2.15.1, in Gaussian basis sets with density fitting. Elements beyond Kr have scalar-relativistic core potentials, and lighter ones no relativity.", "search": "The learned potential OrbMol-v2 searched each molecule's shapes, conformers and spins. It sought the path from random guesses with the bonds half made, and by drawing the free molecules together, and followed each saddle down on both sides. Isomers of one complex are taken to interconvert freely.", "structures": "The lowest few forms of each molecule and the lowest path's saddles were relaxed in ωB97X-D3(BJ), in def2-TZVP with def2-SVP on C and H. So were that path's intermediates, and the reactants' complex and the deepest one where the potential binds them by over 34 kJ/mol, in one whole spin. That functional also gave the harmonic vibrations (by finite differences), the dipoles, the Mayer bond orders and the Hirshfeld charges, whose free atoms are spherical, spin-restricted Hartree–Fock ones. A structure that is marked as repeated is ωB97X-V's instead, as are its vibrations.", "energies": "Single points on those structures in def2-TZVPD, with no counterpoise correction. ωB97M-V is the main method, and each molecule has the spin that is lowest in it. Open shells are unrestricted, and so is a singlet saddle, pair's complex or molecule with a partly filled d shell, where ωB97X-D3(BJ) finds that lower. Those states were tested for stability only in that functional, from which the others start. The d⁰ molecules of Cr, Ru and Os were tested too, unless a doubt says otherwise, but are taken as open shells only where all four functionals prefer that by 8 kJ/mol or more, since exact exchange favours it. Other singlet molecules are restricted and untested. r²SCAN has no exact exchange, and usually puts barriers too low. Spin–orbit coupling is left out, but for the levels of free O, OH and halogen atoms, which are from separate first-order PBE0 runs in our DFT code.", "thermal_terms": "Ideal gases at 1 bar, of rigid rotors with unscaled harmonic vibrations, each in one conformer. The entropy of modes under about 100 cm⁻¹ is damped by Grimme's formula. All the methods share these terms.", "rates": "Transition-state theory from the free reactants over each saddle, with Eckart's tunnelling. That is in series with their meeting, as hard spheres 5 Å across, and with the products' parting, by detailed balance with such a meeting (or for a single product, with its falling apart at kT/h). They're forward rates, in the limit of high pressure, with any complex in a steady state. An error of 10 kJ/mol changes one eightfold at 300 °C. The shared entropies' error can be tenfold too, and isn't in the spread."}, "known_errors": ["Against measurements on small molecules, ωB97M-V missed three of our five marks. Its reaction enthalpies are off by 7 kJ/mol on average (8%) in 27 cases with no transition metal, which passed, and by 20 (24%) in 14 with one, which missed. Its 16 rates of abstraction are off threefold on average, which passed. Its 12 other rates are off twentyfold, and their changes between like cases by 106%, which missed. The worst are its only two of transition metals: Ti(NMe2)4 with NH3 is ten million times too slow, for no known reason, and Fe(CO)4 with H2, which changes spin, 20,000 times too fast. Its 20 activation energies are off by 7 kJ/mol (42%), which missed. In that order CCSD(T), which lacks that Ti case, is off by 6%, 16%, elevenfold, eightfold and 21%. Four more cases have no calculated rate. Nearly all the rates are of silanes and germanes, and none is of Mo, W, Ru, Rh or Ir, nor of an exchange between centres, a silylation, an addition to an oxo or a transfer of O.", "In 47 random cases with a rate, most of them small, a separate search from other random starts gave one over ten times higher in 1 (2%), by 300,000 times, and over ten times lower in 2.", "DFT refines only the potential's lowest saddle for a stage, unless that fails. "], "molecules": {"Ru(acac)2(CO)2": {"spin": "singlet", "reacting_bonds": ["Ru–O 2.05 Å, order 0.52; summed over that group's 2 donor atoms, 0.96"], "charges_e": ["Ru +0.45"], "dipole_D": 2.99, "symmetry_number": 2}, "BH3": {"spin": "singlet", "reacting_bonds": ["B–H 1.20 Å, order 0.98"], "charges_e": ["B +0.18"], "dipole_D": 0.0, "symmetry_number": 6}, "RuH(acac)(CO)2": {"spin": "singlet", "reacting_bonds": ["Ru–H 1.54 Å, order 0.95"], "charges_e": ["Ru +0.36"], "dipole_D": 3.61, "symmetry_number": 1}, "BH2OC(CH3)(CHC(CH3)(O))": {"spin": "singlet", "reacting_bonds": ["B–O 1.53 Å, order 0.79; summed over that group's 2 donor atoms, 1.58"], "charges_e": ["B +0.06"], "dipole_D": 5.1, "symmetry_number": 1}}, "reaction_enthalpy_at_298_K_kJ_mol": {"ωB97M-V": -109.1, "PW6B95-D3(BJ)": -125.4, "PBE0-D3(BJ)": -131.1, "r²SCAN-D4": -111.9, "range": "22.0 kJ/mol, 18% of their mean size", "signs": "agree"}, "of_which_zero_point_kJ_mol": 12.9, "reaction_entropy_at_298_K_J_mol_K": 37.9, "ωB97M-V_reaction_free_energy_at_1_bar_kJ_mol": {"100 °C": -124.0, "200 °C": -128.8, "300 °C": -133.5, "400 °C": -138.3}, "paths": [{"whole_spin": "singlet", "tries": 208, "path": "The lowest found. A lower one may exist.", "stages": [{"repeated": "So it was repeated in ωB97X-V, which gave any structure and vibrations here. ", "saddle_between": "the reactants' complex and an intermediate with both the old and the new bonds, by descents on the potential, whose saddle is like this one", "imaginary_mode_cm-1": "227i", "enthalpy_over_the_free_reactants_at_298_K_kJ_mol": {"ωB97M-V": -19.4, "PW6B95-D3(BJ)": -28.8, "PBE0-D3(BJ)": -26.3, "r²SCAN-D4": -21.9, "range": "9.4 kJ/mol, 39% of their mean size", "signs": "agree"}, "of_which_zero_point_kJ_mol": 10.8, "entropy_at_298_K_J_mol_K": -154.9, "parting": ["Ru–O 2.12 Å, order 0.43; summed over that group's 2 donor atoms, 0.52", "B–H 1.24 Å, order 0.80"], "forming": ["Ru–H 2.24 Å, order 0.15", "B–O 1.54 Å, order 0.62"], "charge_on_the_first_reactants_atoms_e": 0.37, "structure_Å": "Ru 0.00 0.00 0.00; C 0.86 2.40 3.97; H 0.38 3.25 4.47; H 1.96 2.47 4.05; H 0.58 1.46 4.49; C 0.45 2.30 2.53; O 1.08 1.48 1.77; C -0.57 3.07 1.99; H -1.03 3.85 2.60; C -1.02 2.90 0.66; C -2.02 3.90 0.10; H -1.62 4.32 -0.83; H -2.24 4.71 0.81; H -2.95 3.37 -0.15; O -0.69 1.99 -0.16; C 0.68 -4.17 0.85; H 0.23 -4.88 1.56; H 0.54 -4.54 -0.18; H 1.76 -4.11 1.03; C 0.10 -2.79 0.98; O 0.49 -1.98 0.07; C -0.78 -2.50 2.04; H -1.00 -3.31 2.73; C -1.38 -1.26 2.30; C -2.26 -1.09 3.51; H -1.78 -0.37 4.19; H -3.23 -0.66 3.20; H -2.43 -2.04 4.04; O -1.26 -0.20 1.59; C 1.28 0.31 -1.38; O 2.05 0.49 -2.19; C -1.30 -0.38 -1.23; O -2.11 -0.64 -1.99; B 1.98 0.28 2.17; H 3.13 0.64 2.31; H 1.88 -0.41 1.15; H 1.51 -0.29 3.14"}, {"saddle_between": "an intermediate with both the old and the new bonds and the products' complex, by descents in DFT", "imaginary_mode_cm-1": "56i", "enthalpy_over_the_free_reactants_at_298_K_kJ_mol": {"ωB97M-V": -57.3, "PW6B95-D3(BJ)": -57.4, "PBE0-D3(BJ)": -62.4, "r²SCAN-D4": -55.2, "range": "7.2 kJ/mol, 12% of their mean size", "signs": "agree"}, "of_which_zero_point_kJ_mol": 10.6, "entropy_at_298_K_J_mol_K": -147.4, "parting": ["Ru–O 2.17 Å, order 0.20", "B–H 2.12 Å, order 0.12"], "forming": ["Ru–H 1.59 Å, order 0.81", "B–O 1.38 Å, order 1.20"], "charge_on_the_first_reactants_atoms_e": 0.07, "structure_Å": "Ru 0.00 0.00 0.00; C 2.97 2.00 1.60; H 3.40 2.80 2.21; H 3.75 1.65 0.90; H 2.66 1.15 2.23; C 1.81 2.51 0.79; O 0.74 1.90 0.74; C 2.00 3.75 0.04; H 2.90 4.34 0.25; C 1.18 4.19 -0.94; C 1.42 5.44 -1.73; H 0.54 6.10 -1.64; H 1.53 5.18 -2.79; H 2.31 5.97 -1.39; O 0.04 3.55 -1.29; C 4.03 -1.67 0.37; H 4.56 -2.23 1.15; H 3.97 -2.27 -0.55; H 4.61 -0.76 0.13; C 2.63 -1.27 0.79; O 2.00 -0.58 -0.08; C 2.16 -1.65 2.05; H 2.84 -2.24 2.67; C 0.90 -1.33 2.61; C 0.59 -1.77 4.02; H 0.36 -0.88 4.63; H 1.43 -2.31 4.49; H -0.30 -2.40 4.01; O -0.03 -0.69 2.03; C -1.75 0.65 0.00; O -2.81 1.06 -0.01; C -0.55 -1.54 -0.83; O -0.87 -2.49 -1.37; B -0.04 2.56 -2.24; H 0.18 0.60 -1.47; H -1.15 2.23 -2.56; H 0.95 2.26 -2.85"}]}], "rates": {"°C": [100, 200, 300, 400], "log10_rate_constant_cm3_per_molecule_and_s": {"ωB97M-V": [-11.8, -12.2, -12.4, -12.5], "PW6B95-D3(BJ)": [-10.5, -11.1, -11.5, -11.8], "PBE0-D3(BJ)": [-10.8, -11.4, -11.8, -12.0], "r²SCAN-D4": [-11.4, -11.9, -12.2, -12.3], "range": [1.3, 1.1, 0.9, 0.7]}, "ωB97M-V_log10_chance_per_collision": [-2.6, -3.0, -3.3, -3.5], "ωB97M-V_limited_at_300_°C_by": "a saddle", "ωB97M-V_tunnelling_factor_at_the_highest_saddle": [1.0, 1.0, 1.0, 1.0]}, "doubts": ["Some of these results are doubtful; see the notes after them."], "notes_on_the_results": {"doubts": ["Its highest saddle lies below the free reactants in electronic energy, where transition-state theory overstates the rate. No barrier was sought on the way into the complex before it."]}, "run_times": ["search over shapes, conformers and spins, with the learned potential OrbMol-v2 (33 atoms): 311 s on 16 vCPUs (AMD EPYC).", "ωB97X-D3(BJ) relaxations and vibrations, and single points in four functionals, in PySCF (33 atoms): 7,561 s on 32 vCPUs (AMD EPYC).", "search over shapes, conformers and spins, with the learned potential OrbMol-v2, 3 runs (4 to 20 atoms): 12 to 145 s each on 4 vCPUs (AMD EPYC, Intel Xeon).", "ωB97X-D3(BJ) relaxations and vibrations, and single points in four functionals, in PySCF (4 atoms): 14 s on 4 vCPUs (AMD EPYC).", "ωB97X-D3(BJ) relaxations and vibrations, and single points in four functionals, in PySCF (20 atoms): 1,544 s on 16 vCPUs (AMD EPYC).", "ωB97X-D3(BJ) relaxations and vibrations, and single points in four functionals, in PySCF (17 atoms): 438 s on 8 vCPUs (AMD EPYC).", "search for a reaction's path, with the learned potential OrbMol-v2, 2 runs (37 atoms): 2,657 to 2,751 s each on 16 vCPUs (AMD EPYC).", "ωB97X-D3(BJ) saddle search and vibrations, and single points in four functionals, in PySCF, 2 runs (37 atoms): 11,135 to 26,573 s each on 32 vCPUs (AMD EPYC, Intel Xeon).", "ωB97X-V saddle search and vibrations, and single points in four functionals, in PySCF (37 atoms): 13,398 s on 32 vCPUs (AMD EPYC).", "ωB97X-D3(BJ) relaxation of a complex, its vibrations, and single points in four functionals, in PySCF, 3 runs (37 atoms): 11,185 to 12,361 s each on 32 vCPUs (AMD EPYC).", "ωB97X-V relaxation of a complex, its vibrations, and single points in four functionals, in PySCF (37 atoms): 17,314 s on 32 vCPUs (AMD EPYC)."]}